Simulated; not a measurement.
{"property": "segregation of a dopant, solute or vacancy to a planar fault", "host": "NiAl", "host_structure": "B2", "fault": "antiphase boundary on (1 1 0), with a shift of 1/2[1 -1 1]", "guest": "a vacancy of Al", "series": ["Guests on sites of Al at the antiphase boundary on (1 1 0), with a shift of 1/2[1 -1 1] in B2 NiAl"], "definition": "A segregation energy is that of the cell with the guest at a site, less that with it at the reference, 11.2 Å from the fault's middle. A negative one means that the fault binds the guest. As the clean fault relaxed, its two sides moved 0.8 Å sideways from the ideal structure's.", "method": "r²SCAN, with plane waves and PAW, in a fixed periodic cell of 144 sites, in which the faults lie 24 Å apart and the guest 8.1 Å from its images. The learned potential PET-MAD, which knows no charge, relaxed 15 starts, with the guest or its neighbours pushed off each site. r²SCAN relaxed every atom, from each ideal site, keeping each start's symmetry. The plane waves faded out smoothly about a cutoff of 480 eV, with Gaussian smearing of 0.2 eV, and energies are taken to zero width. It was relaxed on 3×3×1 k-points, and its energy is on 9×8×2. The DFT code's search for lower electronic states ran on each final structure, on the coarser mesh, and included magnetic ones. PBEsol and RPBE repeated the main sites as single points on r²SCAN's structures, at 360 and 360 eV. The structures were scaled by 0.999 for PBEsol and 1.018 for RPBE, which brings the pure host to that functional's own volume. There is no spin–orbit coupling, and no vibration or temperature. Neighbours are listed out to 3.03 Å, or to 1.22 times the nearest one's distance if that is more.", "known_errors": "These segregation energies haven't been checked against measurements. Wider or longer cells, or denser k-meshes, moved the energies of ten substitutional solutes in nonmagnetic elemental metals by 0.005 eV (5%) on average, and at most by 0.02. Larger cells weren't tried in compounds. A search with three times the starts and no symmetry changed one of 13 cases drawn at random, none of them an interstitial, by over 0.01 eV. That was Ni in TiN, by 0.06, which can leave its site in several directions. A metal's expansion is an estimate, corrected by the finer mesh's stress and a guessed stiffness, and can differ by 0.05 Å from its relaxed structure's.", "segregation_energy_on_the_site_nearest_the_fault's_middle_eV": {"r2SCAN": -0.25, "PBEsol": -0.241, "RPBE": -0.195}, "agreement": "The methods agree on the sign. They span 0.055, or 24% of their mean size.", "sites": [{"height_ang": -1.08, "segregation_energy_eV": {"r2SCAN": -0.25, "PBEsol": -0.241, "RPBE": -0.195}, "r2SCAN": {"without_the_guest": {"neighbours_ang": "2 Ni at 2.449, 2 Ni at 2.477, 2 Ni at 2.484, 1 Ni at 2.497, 2 Al at 2.736, 2 Al at 2.827, 2 Al at 2.864", "bader_charge_e": 1.84}, "neighbours_ang": "3 Ni at 2.423, 1 Ni at 2.426, 2 Ni at 2.521, 1 Ni at 2.569, 2 Al at 2.615, 1 Al at 2.753, 1 Al at 2.805, 2 Al at 2.844", "segregation_on_the_coarser_mesh_eV": -0.192}}, {"height_ang": -3.05, "segregation_energy_eV": {"r2SCAN": 0.044, "PBEsol": 0.04, "RPBE": 0.039}, "r2SCAN": {"without_the_guest": {"neighbours_ang": "2 Ni at 2.468, 6 Ni at 2.481, 2 Al at 2.827, 3 Al at 2.863, 1 Al at 2.890", "bader_charge_e": 1.96}, "neighbours_ang": "3 Ni at 2.421, 1 Ni at 2.425, 4 Ni at 2.461, 1 Al at 2.779, 1 Al at 2.806, 1 Al at 2.831, 2 Al at 2.837, 1 Al at 2.874", "segregation_on_the_coarser_mesh_eV": 0.067}}, {"height_ang": -5.09, "segregation_energy_eV": {"r2SCAN": -0.008}, "r2SCAN": {"without_the_guest": {"neighbours_ang": "4 Ni at 2.478, 4 Ni at 2.482, 3 Al at 2.859, 2 Al at 2.864, 1 Al at 2.890", "bader_charge_e": 1.93}, "neighbours_ang": "2 Ni at 2.431, 2 Ni at 2.438, 2 Ni at 2.444, 2 Ni at 2.477, 1 Al at 2.818, 1 Al at 2.832, 1 Al at 2.837, 2 Al at 2.842, 1 Al at 2.866", "segregation_on_the_coarser_mesh_eV": 0.013}}, {"height_ang": -9.14, "segregation_energy_eV": {"r2SCAN": 0.001}, "r2SCAN": {"without_the_guest": {"neighbours_ang": "8 Ni at 2.479, 5 Al at 2.864, 1 Al at 2.869", "bader_charge_e": 1.94}, "neighbours_ang": "4 Ni at 2.437, 2 Ni at 2.454, 2 Ni at 2.464, 3 Al at 2.831, 2 Al at 2.838, 1 Al at 2.845", "segregation_on_the_coarser_mesh_eV": 0.0}}, {"height_ang": -11.16, "role": "the reference", "stands_at_eV": 0.0, "r2SCAN": {"without_the_guest": {"neighbours_ang": "8 Ni at 2.481, 6 Al at 2.864", "bader_charge_e": 1.94}, "neighbours_ang": "4 Ni at 2.444, 2 Ni at 2.454, 2 Ni at 2.460, 2 Al at 2.831, 4 Al at 2.838"}}], "relaxation_volume_at_the_reference_from_the_cell's_pressure_r2SCAN_ang3": -5.4, "clean_fault_r2SCAN": {"energy_mJ_per_m2": 550, "expansion_along_the_normal_ang": 0.09, "volume_for_each_site_ang3": 11.79}, "perfect_crystal_r2SCAN": {"space_group": "Pm-3m (221)", "unstrained_cell_to_which_the_indices_refer": {"a_ang": 2.864, "b_ang": 2.864, "c_ang": 2.864, "alpha": 90.0, "beta": 90.0, "gamma": 90.0}, "bulk_modulus_at_fixed_shape_and_sites_GPa": 176}, "structures_r2SCAN": {"about": "The atoms are those nearest the guest, in Å from it, with z along the fault's normal.", "cell_ang": [[0.0, 8.1, 0.0], [-8.592, 0.0, 0.0], [-1.432, -2.842, 24.389]], "at_a_height_of_-1.08_ang": ["Ni 1.400 -0.030 -1.975", "Ni -1.402 -0.029 -1.976", "Ni 1.404 1.976 0.072", "Ni -1.406 1.976 0.073", "Ni -1.441 -2.067 0.027", "Ni 1.441 -2.068 0.028", "Ni -0.001 1.304 2.213", "Al -1.382 -0.729 2.096", "Al 1.382 -0.730 2.096", "Al 0.000 1.974 -1.919", "Al 0.000 -2.030 -1.936", "Al 2.842 -0.022 -0.018", "Al -2.845 -0.021 -0.017", "Ni 0.000 -2.776 2.151", "Ni 2.854 1.252 2.144", "Ni -2.855 1.253 2.144", "Al 2.847 1.994 -1.946", "Al -2.848 1.995 -1.945", "Al 0.000 0.004 -4.002", "Al 2.855 -2.044 -1.963", "Al -2.856 -2.044 -1.964", "Al -0.001 4.026 0.003", "Al -1.430 3.287 2.201", "Al 1.430 3.286 2.201", "Ni 0.001 -0.751 4.145", "Ni 2.850 -2.782 2.148", "Ni -2.849 -2.782 2.148", "Al 1.433 1.271 4.164", "Al -1.433 1.271 4.164"], "at_the_reference": ["Ni 1.412 0.003 -1.992", "Ni -1.413 0.004 -1.993", "Ni -1.413 -0.004 1.995", "Ni 1.413 -0.005 1.996", "Ni 1.412 2.006 0.001", "Ni -1.414 2.008 0.001", "Ni -1.415 -2.011 -0.001", "Ni 1.415 -2.012 0.000", "Al 0.000 2.003 2.000", "Al 0.000 -2.004 -2.001", "Al 0.000 -2.009 1.999", "Al 0.000 2.011 -2.003", "Al 2.839 -0.002 0.001", "Al -2.839 -0.001 0.002", "Al 0.000 0.006 -4.027", "Al -0.001 0.005 4.031", "Al 2.855 2.017 2.010", "Al -2.856 2.017 2.010", "Al 2.856 -2.018 -2.012", "Al -2.857 -2.018 -2.012", "Al 2.855 -2.023 2.011", "Al -2.855 -2.023 2.011", "Al 2.855 2.023 -2.012", "Al -2.856 2.024 -2.012", "Al 0.000 4.049 0.000"]}, "run_times": ["r²SCAN relaxation of the perfect crystal, in the DFT code (2 atoms): 16 s on 8 vCPUs (AMD EPYC).", "a search of a boundary's structures on the learned potential PET-MAD (24 atoms): 40 s on 16 vCPUs (AMD EPYC).", "r²SCAN relaxation of a fault, with single points of it and of the perfect crystal, in the DFT code (24 atoms): 543 s on 16 vCPUs (AMD EPYC).", "a search of a guest's sites and forms on the learned potential PET-MAD (144 atoms): 45 s on 16 vCPUs (AMD EPYC).", "r²SCAN runs of the wide cell without a guest, in the DFT code, 2 runs (144 atoms): 404 to 497 s each on 16 vCPUs (AMD EPYC).", "r²SCAN relaxation and single point of a guest at one site, in the DFT code, 5 runs (143 atoms): 854 to 988 s each on 32 vCPUs (AMD EPYC, Intel Xeon).", "PBEsol search for the perfect crystal's volume, in the DFT code (2 atoms): 5 s on 8 vCPUs (AMD EPYC).", "PBEsol single points on r²SCAN's structures, in the DFT code, 3 runs (143 atoms): 457 to 648 s each on 16 vCPUs (AMD EPYC, Intel Xeon).", "RPBE search for the perfect crystal's volume, in the DFT code (2 atoms): 7 s on 8 vCPUs (AMD EPYC).", "RPBE single points on r²SCAN's structures, in the DFT code, 3 runs (143 atoms): 603 to 783 s each on 16 vCPUs (AMD EPYC)."]}